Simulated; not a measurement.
{"series": "Paramagnetic Zn on a site of a group-IV crystal, at the charge +1, with S = 3/2", "what_changes": "the host or the site, and with them perhaps the atom that holds the spin", "about": "These values are gathered from the members' own records, and the series may have further members that aren't given here. A pair of members is compared in the methods that have both. The methods disagree on it if two put it in opposite orders, each by more than any stated margin, and it's otherwise too close to tell if one is within that margin. Signs are counted likewise. A percentage is null where the mean size is within the margin. Agreement between methods doesn't show that they're right.", "quantities": [{"quantity": "the isotropic hyperfine coupling of ⁶⁷Zn, in MHz", "methods_and_checks": ["These are calculated by DFT in VASP, in HSE06, a dielectric-dependent PBE0, r²SCAN and PBEsol, all at HSE06's static structure, with no spin–orbit coupling. Even in the hybrids, a small isotropic part can be off by tens of per cent or more for that reason, as each record's tests on radicals show. Each cell has one k-point. For the same spin density a coupling goes as 1/S. Against measured couplings, HSE06's median error in size was 7% for nuclei other than transition-metal guests' own, which passed our check, and 39% for those, which missed it: d³ and d⁵ ions were too small, and the d⁷ and d⁸ ions of Co, Ni and Cu too large."], "members": [{"member": "Zn_C(+1) in diamond", "HSE06": -51.5, "DD-PBE0": -44.5, "r²SCAN": -44.8}, {"member": "Zn_Si(+1) in 3C-SiC", "note": "its own record has a further note", "HSE06": -50.8, "DD-PBE0": -40.4, "r²SCAN": -40.0, "PBEsol": -16.4}, {"member": "Zn_Si(+1) in 4H-SiC", "note": "on the hexagonal site of Si", "HSE06": -49.2, "DD-PBE0": -37.7, "r²SCAN": -37.2, "PBEsol": -14.8}]}, {"quantity": "the net spin in the space that is nearer to the guest than to any other atom, in electrons", "methods_and_checks": ["These are calculated by DFT in VASP, in HSE06, a dielectric-dependent PBE0, r²SCAN and PBEsol, all at HSE06's static structure, with no spin–orbit coupling. Even in the hybrids, a small isotropic part can be off by tens of per cent or more for that reason, as each record's tests on radicals show. Each cell has one k-point. For the same spin density a coupling goes as 1/S. Against measured couplings, HSE06's median error in size was 7% for nuclei other than transition-metal guests' own, which passed our check, and 39% for those, which missed it: d³ and d⁵ ions were too small, and the d⁷ and d⁸ ions of Co, Ni and Cu too large."], "members": [{"member": "Zn_C(+1) in diamond", "HSE06": 0.337, "DD-PBE0": 0.338, "r²SCAN": 0.324, "PBEsol": 0.33}, {"member": "Zn_Si(+1) in 3C-SiC", "note": "its own record has a further note", "HSE06": 0.229, "DD-PBE0": 0.226, "r²SCAN": 0.217, "PBEsol": 0.207}, {"member": "Zn_Si(+1) in 4H-SiC", "note": "on the hexagonal site of Si", "HSE06": 0.228, "DD-PBE0": 0.22, "r²SCAN": 0.211, "PBEsol": 0.195}], "agreement": {"margin": 0.02, "all methods": {"on_each_member's_sign": {"agree": 3, "disagree": 0}, "on_each_pair's_order": {"agree": 2, "disagree": 0, "too_close_to_tell": 1}}, "DD-PBE0 against HSE06": {"on_each_member's_sign": {"agree": 3, "disagree": 0}, "on_each_pair's_order": {"agree": 2, "disagree": 0, "too_close_to_tell": 1}, "mean_difference": -0.00333, "mean_absolute_difference_as_percent_of_the_mean_size": 1.5, "mean_absolute_difference_in_changes_between_members_as_percent_of_their_mean_size": 8.3}, "r²SCAN against HSE06": {"on_each_member's_sign": {"agree": 3, "disagree": 0}, "on_each_pair's_order": {"agree": 2, "disagree": 0, "too_close_to_tell": 1}, "mean_difference": -0.014, "mean_absolute_difference_as_percent_of_the_mean_size": 5.3, "mean_absolute_difference_in_changes_between_members_as_percent_of_their_mean_size": 4.6}, "PBEsol against HSE06": {"on_each_member's_sign": {"agree": 3, "disagree": 0}, "on_each_pair's_order": {"agree": 2, "disagree": 0, "too_close_to_tell": 1}, "mean_difference": -0.0207, "mean_absolute_difference_as_percent_of_the_mean_size": 7.8, "mean_absolute_difference_in_changes_between_members_as_percent_of_their_mean_size": 23.9}}}]}